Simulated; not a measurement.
{"series": "Selective deposition: AlHMe₂ [hydridodimethylaluminium] on a layer of SiMe₃(NMe₂) [(dimethylamino)trimethylsilane] on each surface", "what_changes": "the surface", "about": "These values are gathered from the members' own records, and the series may have further members that aren't given here. A pair of members is compared in the methods that have both. The methods disagree on it if two put it in opposite orders, each by more than any stated margin, and it's otherwise too close to tell if one is within that margin. Signs are counted likewise. A percentage is null where the mean size is within the margin. Agreement between methods doesn't show that they're right.", "quantities": [{"quantity": "the whole precursor's adsorption energy on the full layer, in eV", "methods_and_checks": ["Plane-wave PAW DFT on slabs in the DFT code. Learned potentials proposed the structures, r²SCAN+rVV10 converged them, and any other method is a single point on those. Energies have no zero-point terms. Each member has the fastest of its searched reactions, by transition-state theory at 250 °C and 10 Pa, so the sort can change along the series. A product can fall back until its by-product leaves, or until a further step uses it up, which is assumed to take a second. An H atom that splits off an arriving molecule on a metal is assumed not to return. The layer is one packing in a small periodic cell, on an ideal slab, and a missing molecule repeats in every cell. A real layer has a range of gaps, and boundaries and dirt, and can spread aside to make room. A co-reactant can also change it, as by hydrolysing a silane's remaining ligands. So these numbers don't say whether a real film grows. No barrier in a layer has been checked against a measurement. Forty cases on layers were searched again, from another seed and with twice the effort. In r²SCAN+rVV10, 76 bound states moved by 0.06 eV on average (5% of the binding), and three were lower by 0.2 to 0.9 eV. 126 reactions' tops moved by 0.15 eV (13% of their mean distance from the gas's level): 12 were lower by 0.2 to 1.3 eV, and 14 higher by 0.2 to 1.0. So the fastest rate at 250 °C moved over a hundredfold on 17 of 75 faces. Both searches share their potentials and their rules for sites, and can miss the same path. These are calculated steps on ideal slabs, and no forecast of whether or where a film grows, even where the methods agree. A rule that we built on such steps called 22 of 50 published cases of selective deposition rightly (44%), where always saying “no selectivity” gets 25."], "members": [{"member": "amorphous SiO₂ with 4.1 OH per nm²", "r²SCAN+rVV10": -0.81, "rev-vdW-DF2": -0.52, "optB88-vdW": -0.79, "HSE06-D3(BJ)": -0.71, "ωB97M-V": -0.92}, {"member": "bare Ru(0001)", "r²SCAN+rVV10": -0.83, "rev-vdW-DF2": -0.7, "optB88-vdW": -0.87}]}, {"quantity": "the energy of the fastest reaction's top on the full layer, from the reactants, in eV", "methods_and_checks": ["Plane-wave PAW DFT on slabs in the DFT code. Learned potentials proposed the structures, r²SCAN+rVV10 converged them, and any other method is a single point on those. Energies have no zero-point terms. Each member has the fastest of its searched reactions, by transition-state theory at 250 °C and 10 Pa, so the sort can change along the series. A product can fall back until its by-product leaves, or until a further step uses it up, which is assumed to take a second. An H atom that splits off an arriving molecule on a metal is assumed not to return. The layer is one packing in a small periodic cell, on an ideal slab, and a missing molecule repeats in every cell. A real layer has a range of gaps, and boundaries and dirt, and can spread aside to make room. A co-reactant can also change it, as by hydrolysing a silane's remaining ligands. So these numbers don't say whether a real film grows. No barrier in a layer has been checked against a measurement. Forty cases on layers were searched again, from another seed and with twice the effort. In r²SCAN+rVV10, 76 bound states moved by 0.06 eV on average (5% of the binding), and three were lower by 0.2 to 0.9 eV. 126 reactions' tops moved by 0.15 eV (13% of their mean distance from the gas's level): 12 were lower by 0.2 to 1.3 eV, and 14 higher by 0.2 to 1.0. So the fastest rate at 250 °C moved over a hundredfold on 17 of 75 faces. Both searches share their potentials and their rules for sites, and can miss the same path. These are calculated steps on ideal slabs, and no forecast of whether or where a film grows, even where the methods agree. A rule that we built on such steps called 22 of 50 published cases of selective deposition rightly (44%), where always saying “no selectivity” gets 25."], "members": [{"member": "amorphous SiO₂ with 4.1 OH per nm²", "note": "O–H* + AlHMe₂ → O–AlHMe* + CH₄. Somewhere on its path other bonds changed too, or an inhibitor was pushed up.", "r²SCAN+rVV10": 0.05, "rev-vdW-DF2": 0.18, "optB88-vdW": 0.02, "HSE06-D3(BJ)": 0.2, "ωB97M-V": 0.07}, {"member": "bare Ru(0001)", "note": "AlHMe₂ → AlHMe* + Me*. Its top is a constrained structure, and no saddle. Somewhere on its path inhibitors have moved across the face, with no barrier calculated for that. Somewhere on its path other bonds changed too, or an inhibitor was pushed up.", "r²SCAN+rVV10": -0.1, "rev-vdW-DF2": 0.1, "optB88-vdW": -0.17}]}, {"quantity": "the whole precursor's adsorption energy on the layer with one molecule missing, in eV", "methods_and_checks": ["Plane-wave PAW DFT on slabs in the DFT code. Learned potentials proposed the structures, r²SCAN+rVV10 converged them, and any other method is a single point on those. Energies have no zero-point terms. Each member has the fastest of its searched reactions, by transition-state theory at 250 °C and 10 Pa, so the sort can change along the series. A product can fall back until its by-product leaves, or until a further step uses it up, which is assumed to take a second. An H atom that splits off an arriving molecule on a metal is assumed not to return. The layer is one packing in a small periodic cell, on an ideal slab, and a missing molecule repeats in every cell. A real layer has a range of gaps, and boundaries and dirt, and can spread aside to make room. A co-reactant can also change it, as by hydrolysing a silane's remaining ligands. So these numbers don't say whether a real film grows. No barrier in a layer has been checked against a measurement. Forty cases on layers were searched again, from another seed and with twice the effort. In r²SCAN+rVV10, 76 bound states moved by 0.06 eV on average (5% of the binding), and three were lower by 0.2 to 0.9 eV. 126 reactions' tops moved by 0.15 eV (13% of their mean distance from the gas's level): 12 were lower by 0.2 to 1.3 eV, and 14 higher by 0.2 to 1.0. So the fastest rate at 250 °C moved over a hundredfold on 17 of 75 faces. Both searches share their potentials and their rules for sites, and can miss the same path. These are calculated steps on ideal slabs, and no forecast of whether or where a film grows, even where the methods agree. A rule that we built on such steps called 22 of 50 published cases of selective deposition rightly (44%), where always saying “no selectivity” gets 25."], "members": [{"member": "amorphous SiO₂ with 4.1 OH per nm²", "r²SCAN+rVV10": -0.99, "rev-vdW-DF2": -0.83, "optB88-vdW": -1.0, "HSE06-D3(BJ)": -0.98, "ωB97M-V": -0.98}, {"member": "bare Ru(0001)", "r²SCAN+rVV10": -3.03, "rev-vdW-DF2": -2.62, "optB88-vdW": -2.61}], "agreement": {"margin": 0.1, "all methods": {"on_each_member's_sign": {"agree": 2, "disagree": 0}, "on_each_pair's_order": {"agree": 1, "disagree": 0}}, "rev-vdW-DF2 against r²SCAN+rVV10": {"on_each_member's_sign": {"agree": 2, "disagree": 0}, "on_each_pair's_order": {"agree": 1, "disagree": 0}, "mean_difference": 0.285, "mean_absolute_difference_as_percent_of_the_mean_size": 14.2, "mean_absolute_difference_in_changes_between_members_as_percent_of_their_mean_size": 12.3}, "optB88-vdW against r²SCAN+rVV10": {"on_each_member's_sign": {"agree": 2, "disagree": 0}, "on_each_pair's_order": {"agree": 1, "disagree": 0}, "mean_difference": 0.205, "mean_absolute_difference_as_percent_of_the_mean_size": 10.7, "mean_absolute_difference_in_changes_between_members_as_percent_of_their_mean_size": 21.1}}}, {"quantity": "the energy of the fastest reaction's top on the layer with one molecule missing, from the reactants, in eV", "methods_and_checks": ["Plane-wave PAW DFT on slabs in the DFT code. Learned potentials proposed the structures, r²SCAN+rVV10 converged them, and any other method is a single point on those. Energies have no zero-point terms. Each member has the fastest of its searched reactions, by transition-state theory at 250 °C and 10 Pa, so the sort can change along the series. A product can fall back until its by-product leaves, or until a further step uses it up, which is assumed to take a second. An H atom that splits off an arriving molecule on a metal is assumed not to return. The layer is one packing in a small periodic cell, on an ideal slab, and a missing molecule repeats in every cell. A real layer has a range of gaps, and boundaries and dirt, and can spread aside to make room. A co-reactant can also change it, as by hydrolysing a silane's remaining ligands. So these numbers don't say whether a real film grows. No barrier in a layer has been checked against a measurement. Forty cases on layers were searched again, from another seed and with twice the effort. In r²SCAN+rVV10, 76 bound states moved by 0.06 eV on average (5% of the binding), and three were lower by 0.2 to 0.9 eV. 126 reactions' tops moved by 0.15 eV (13% of their mean distance from the gas's level): 12 were lower by 0.2 to 1.3 eV, and 14 higher by 0.2 to 1.0. So the fastest rate at 250 °C moved over a hundredfold on 17 of 75 faces. Both searches share their potentials and their rules for sites, and can miss the same path. These are calculated steps on ideal slabs, and no forecast of whether or where a film grows, even where the methods agree. A rule that we built on such steps called 22 of 50 published cases of selective deposition rightly (44%), where always saying “no selectivity” gets 25."], "members": [{"member": "amorphous SiO₂ with 4.1 OH per nm²", "note": "O–H* + AlHMe₂ → O–AlHMe* + CH₄.", "r²SCAN+rVV10": -0.35, "rev-vdW-DF2": -0.16, "optB88-vdW": -0.33, "HSE06-D3(BJ)": -0.26, "ωB97M-V": -0.26}, {"member": "bare Ru(0001)", "note": "AlHMe₂ → AlHMe* + Me*. Its top is a constrained structure, and no saddle.", "r²SCAN+rVV10": -3.38, "rev-vdW-DF2": -2.96, "optB88-vdW": -2.78}], "agreement": {"margin": 0.1, "all methods": {"on_each_member's_sign": {"agree": 2, "disagree": 0}, "on_each_pair's_order": {"agree": 1, "disagree": 0}}, "rev-vdW-DF2 against r²SCAN+rVV10": {"on_each_member's_sign": {"agree": 2, "disagree": 0}, "on_each_pair's_order": {"agree": 1, "disagree": 0}, "mean_difference": 0.305, "mean_absolute_difference_as_percent_of_the_mean_size": 16.4, "mean_absolute_difference_in_changes_between_members_as_percent_of_their_mean_size": 7.6}, "optB88-vdW against r²SCAN+rVV10": {"on_each_member's_sign": {"agree": 2, "disagree": 0}, "on_each_pair's_order": {"agree": 1, "disagree": 0}, "mean_difference": 0.31, "mean_absolute_difference_as_percent_of_the_mean_size": 16.6, "mean_absolute_difference_in_changes_between_members_as_percent_of_their_mean_size": 19.1}}}]}